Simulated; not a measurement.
{"formula": "La6NiGe2S14", "space_group": "P3", "property": "surface energy and band edges", "of": {"face": "(1 0 -1 1)", "terminations": ["S, with half a plane of S at 0.32 Å and LaS at 1.18 Å beneath it as cut", "half a plane of S, with La at 0.51 Å beneath it as cut"]}, "method": {"name": "r²SCAN on a slab", "program": "dft"}, "notes": ["The cut isn't flat, but goes round some atoms.", "The cut breaks 12.7 La–S (2.84 to 3.30 Å) and 0.9 Ge–S (2.18 Å) bonds per nm², for the two new faces together.", "The slab's two sides differ, so its energy and stress are their means, and any pair of numbers is in the order of the terminations.", "The slab is bare and stoichiometric. A learned potential (PET-OMat) chose its cut.", "The remaining notes are on the crystal's structure and ground state.", "r²SCAN can choose the wrong magnetic order, or give one to a crystal that really has none."], "caution": "Some of these results are doubtful; see the notes after them.", "values": {"mean_surface_energy_J_per_m2": null, "ionisation_energy_eV": null, "electron_affinity_eV": null}, "structure": {"cell": {"a": 10.337, "c": 5.851}, "sites": [["La", "3d", 0.1253, 0.3553, 0], ["La", "3d", 0.3545, 0.2277, 0.5008], ["Ni", "1a", 0, 0, 0.2329], ["Ge", "1b", "1/3", "2/3", 0.5802], ["Ge", "1c", "2/3", "1/3", 0.0862], ["S", "1b", "1/3", "2/3", 0.2082], ["S", "1c", "2/3", "1/3", 0.7137], ["S", "3d", 0.0857, 0.2374, 0.4669], ["S", "3d", 0.1074, 0.5869, 0.7278], ["S", "3d", 0.2378, 0.155, 0.0029], ["S", "3d", 0.5226, 0.1071, 0.2328]], "relaxed_in": "r²SCAN", "starting_structure": "a guess, made by putting other elements into another crystal's structure, and relaxing or resizing it with learned potentials", "slab": {"atoms": 115, "thickness_A": 24.5, "surface_cell": {"a": 10.34, "b": 11.88, "gamma": 115.8}}}, "ground_state": {"method": "r²SCAN", "program": "dft", "energy_above_hull_meV_per_atom": 0, "magnetic_order": "ferromagnetic", "kind_of_order_is_decided_in_this_method": false}, "notes_on_the_results": {"notes": ["As cut, the slab has an electric field inside, from a polar cut or from charge that passes between its sides, and it wasn't relaxed. Another termination of this face needn't have one. Such a field tilts a slab's levels, and makes its energy depend on its thickness. So its figures are unreliable, and none is given as a value.", "The remaining notes are on the crystal's structure and ground state.", "The magnetic order is undecided, since the lowest states are too close to rank with confidence.", "The gap depends on the order: in r²SCAN and on the same k-points, another state, with opposed spins and no net moment, has a gap that is 0.11 eV wider.", "Without a U, the gap in r²SCAN of a compound with moments on an open d shell can be several times too narrow."], "on_the_method": {"known_error": "None applies, since it gives no value."}}, "run_times": {"this_property": ["The learned potential PET-OMat, first guess at the structure, which DFT may not use (23 atoms): 9 s on 4 vCPUs (Intel Xeon).", "The learned potential PET-OMat, screening and relaxations of candidate slabs, 5 runs: from 83 s (at most 96 atoms, 1 face) to 4.6 min (at most 96 atoms, 12 faces) on 16 vCPUs, summing to 12 min.", "r²SCAN single point, 21 runs (spin-polarised): from 38 s (46 atoms, 4 k-points, cell with vacuum) to 12 min (46 atoms, 240 k-points) on 16 vCPUs (Intel Xeon), summing to 81 min.", "r²SCAN single point, 4 runs (23 atoms, spin-polarised): from 44 s to 90 s (both of those: 20 k-points) on 4 vCPUs (Intel Xeon), summing to 5.0 min.", "r²SCAN single point, 4 runs (30 k-points, spin-polarised, cell with vacuum): from 14 min (115 atoms) to 33 min (138 atoms) on 32 vCPUs (Intel Xeon), summing to 82 min.", "r²SCAN relaxation in a fixed cell, 5 runs (spin-polarised, cell with vacuum): from 74 s (46 atoms, 6 k-points, 5 steps) to 7.1 min (69 atoms, 16 k-points, 9 steps) on 16 vCPUs (Intel Xeon), summing to 17 min.", "r²SCAN single point with band energies (69 atoms, 8 k-points, bands at 22 k-points, spin-polarised, cell with vacuum): 10 min on 16 vCPUs (Intel Xeon).", "r²SCAN single point with band energies (23 atoms, 16 k-points, bands at 1 k-point, spin-polarised): 26 s on 4 vCPUs (Intel Xeon).", "HSE06 single point (23 atoms, 16 k-points, spin-polarised): 57 s on 16 vCPUs (AMD EPYC).", "HSE06 single point, 2 runs (46 atoms, spin-polarised, cell with vacuum): 4.9 min (6 k-points) and 7.3 min (4 k-points) on 16 vCPUs (Intel Xeon).", "Together these used 80 vCPU-hours.", "These runs were for 8 cuts of its faces together."]}}